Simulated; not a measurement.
{"formula": "Y6FeBr10", "space_group": "P-1", "property": "magnetic ground state among collinear orders", "method": {"name": "r²SCAN+rVV10", "program": "dft", "known_error": "On insulators without a U in our tests, it told rightly whether a magnet has a net moment or is an antiferromagnet in 124 of 135, missed measured ordered moments by 0.4 μB on average, and gave an order to 9 of 22 that really have none. Its competing phases and elements may have used any of our builds. Put on one zero, their energies agreed within 0.13 meV per atom in nine of ten, but about one magnetic run in fifty ended in another state."}, "notes": ["The moments are spins alone, and a site's is that within a sphere whose radius is about 0.4 of its atom's shortest bond.", "A label such as Y1 counts that element's sites, in the structure's order.", "Without a U, the gap in r²SCAN+rVV10 of a compound with moments on an open d shell can be several times too narrow."], "caution": "Some of these results are doubtful; see the notes after them.", "values": {"magnetic_order": "ferrimagnetic", "kind_of_order_is_decided_in_this_method": false, "net_moment_μB_per_formula_unit": 2.0, "magnetisation_T": 0.046, "site_moments_μB": {"Y1": 0.15, "Y2": 0.14, "Y3": 0.13, "Fe": -0.82}, "list_of_orders": [{"order": "parallel spins on Fe", "energy_meV_per_magnetic_atom": 0}, {"order": "no moments", "energy_meV_per_magnetic_atom": 391}]}, "structure": {"cell": {"a": 7.226, "b": 8.925, "c": 8.934, "alpha": 108.23, "beta": 97.24, "gamma": 105.99}, "sites": [["Y", "2i", 0.0275, 0.7073, 0.9104], ["Y", "2i", 0.1185, 0.0424, 0.7564], ["Y", "2i", 0.3726, 0.1414, 0.1841], ["Fe", "1a", 0, 0, 0], ["Br", "2i", 0.0895, 0.3719, 0.819], ["Br", "2i", 0.1988, 0.7307, 0.6392], ["Br", "2i", 0.2651, 0.0883, 0.4657], ["Br", "2i", 0.3637, 0.4666, 0.2786], ["Br", "2i", 0.4516, 0.8158, 0.0897]], "relaxed_in": "r²SCAN+rVV10", "starting_structure": "a guess, made by putting other elements into another crystal's structure, and relaxing or resizing it with learned potentials"}, "ground_state": {"method": "r²SCAN+rVV10", "program": "dft", "energy_above_hull_meV_per_atom": 0}, "notes_on_the_results": {"notes": ["A rougher run with slight opposed spins ended close enough in energy to parallel spins that those may not be the lowest, so the kind of order isn't decided.", "By their coarse meshes of k-points, the list's energies can be several meV off.", "The largest moments, on Fe, are outweighed by an opposed spin that is spread over the other atoms and between them.", "This is the lowest state found from 13 collinear starts. The list's distances and energies, per Fe, are from rougher runs with fewer k-points, on the structure relaxed from parallel spins. With the two compared states relaxed and with the full k-points, the best other state whose large spins aren't parallel lies 84 meV per Fe higher. One rougher run, whose opposed spins are slight within the atomic spheres, ended 39 meV per Fe above parallel spins, and isn't counted among the other states. So parallel spins may lead by less or not at all."]}}